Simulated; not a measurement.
{"series": "On GaF₃(01-12) with one added GaF₃ unit, one Ga atom takes one NH₃ after another", "what_changes": "their number", "about": "These values are gathered from the members' own records, and the series may have further members that aren't given here. A pair of members is compared in the methods that have both. The methods disagree on it if two put it in opposite orders, each by more than any stated margin, and it's otherwise too close to tell if one is within that margin. Signs are counted likewise. A percentage is null where the mean size is within the margin. Agreement between methods doesn't show that they're right.", "quantities": [{"quantity": "the energy to take up the last ligand, in eV", "methods_and_checks": ["A model of a step in thermal atomic layer etching. Materials and reagents are varied systematically, so this pair needn't be a known or workable etch. Each value is the energy of its equation's right side less the left, so a large positive one is a very unfavourable step. What isn't in square brackets is a gas. Each gas is the one written molecule, though some would condense or form dimers, as those of Al and Ga do strongly. Plane-wave PAW DFT, with no zero-point terms. Learned potentials proposed the structures, r²SCAN+rVV10 converged them, and any other method is a single point on those. RPBE has no dispersion term, so can put a state that dispersion binds, as it does a large adsorbed molecule, far too high. This sort of step hasn't been checked against measurements on surfaces. With two or more ligands on the atom, one search alone can miss a far lower form. "], "members": [{"member": "1", "note": "[surface] + NH₃ → [Ga with 1 NH₃].", "r²SCAN+rVV10": -1.79, "HSE06-D3(BJ)": -1.86, "rev-vdW-DF2": -1.85, "RPBE": -1.59, "ωB97M-V": -1.74}, {"member": "2", "note": "[Ga with 1 NH₃] + NH₃ → [Ga with 2 NH₃].", "r²SCAN+rVV10": -1.76, "HSE06-D3(BJ)": -1.57, "rev-vdW-DF2": -1.57, "RPBE": -0.99, "ωB97M-V": -1.7}], "agreement": {"margin": 0.03, "all methods but RPBE": {"on_each_member's_sign": {"agree": 2, "disagree": 0}, "on_each_pair's_order": {"agree": 0, "disagree": 0, "too_close_to_tell": 1}}, "all methods": {"on_each_member's_sign": {"agree": 2, "disagree": 0}, "on_each_pair's_order": {"agree": 0, "disagree": 0, "too_close_to_tell": 1}}, "HSE06-D3(BJ) against r²SCAN+rVV10": {"on_each_member's_sign": {"agree": 2, "disagree": 0}, "on_each_pair's_order": {"agree": 0, "disagree": 0, "too_close_to_tell": 1}, "mean_difference": 0.06, "mean_absolute_difference_as_percent_of_the_mean_size": 7.3, "mean_absolute_difference_in_changes_between_members_as_percent_of_their_mean_size": 866.7}, "rev-vdW-DF2 against r²SCAN+rVV10": {"on_each_member's_sign": {"agree": 2, "disagree": 0}, "on_each_pair's_order": {"agree": 0, "disagree": 0, "too_close_to_tell": 1}, "mean_difference": 0.065, "mean_absolute_difference_as_percent_of_the_mean_size": 7.0, "mean_absolute_difference_in_changes_between_members_as_percent_of_their_mean_size": 833.3}, "ωB97M-V against r²SCAN+rVV10": {"on_each_member's_sign": {"agree": 2, "disagree": 0}, "on_each_pair's_order": {"agree": 0, "disagree": 0, "too_close_to_tell": 1}, "mean_difference": 0.055, "mean_absolute_difference_as_percent_of_the_mean_size": 3.1, "mean_absolute_difference_in_changes_between_members_as_percent_of_their_mean_size": 33.3}, "RPBE against r²SCAN+rVV10": {"on_each_member's_sign": {"agree": 2, "disagree": 0}, "on_each_pair's_order": {"agree": 0, "disagree": 0, "too_close_to_tell": 1}, "mean_difference": 0.485, "mean_absolute_difference_as_percent_of_the_mean_size": 27.3, "mean_absolute_difference_in_changes_between_members_as_percent_of_their_mean_size": 1900.0}}}, {"quantity": "the energy for the atom to leave with its ligands, in eV", "methods_and_checks": ["A model of a step in thermal atomic layer etching. Materials and reagents are varied systematically, so this pair needn't be a known or workable etch. Each value is the energy of its equation's right side less the left, so a large positive one is a very unfavourable step. What isn't in square brackets is a gas. Each gas is the one written molecule, though some would condense or form dimers, as those of Al and Ga do strongly. Plane-wave PAW DFT, with no zero-point terms. Learned potentials proposed the structures, r²SCAN+rVV10 converged them, and any other method is a single point on those. RPBE has no dispersion term, so can put a state that dispersion binds, as it does a large adsorbed molecule, far too high. This sort of step hasn't been checked against measurements on surfaces. With two or more ligands on the atom, one search alone can miss a far lower form. "], "members": [{"member": "1", "note": "[Ga with 1 NH₃] → [vacancy] + GaF₃(NH₃).", "r²SCAN+rVV10": 3.05, "HSE06-D3(BJ)": 2.69, "rev-vdW-DF2": 2.47, "RPBE": 1.23, "ωB97M-V": 2.88}, {"member": "2", "note": "[Ga with 2 NH₃] → [vacancy] + GaF₃(NH₃)₂.", "r²SCAN+rVV10": 3.81, "HSE06-D3(BJ)": 3.35, "rev-vdW-DF2": 3.16, "RPBE": 1.6, "ωB97M-V": 3.63}], "agreement": {"margin": 0.03, "all methods but RPBE": {"on_each_member's_sign": {"agree": 2, "disagree": 0}, "on_each_pair's_order": {"agree": 1, "disagree": 0}}, "all methods": {"on_each_member's_sign": {"agree": 2, "disagree": 0}, "on_each_pair's_order": {"agree": 1, "disagree": 0}}, "HSE06-D3(BJ) against r²SCAN+rVV10": {"on_each_member's_sign": {"agree": 2, "disagree": 0}, "on_each_pair's_order": {"agree": 1, "disagree": 0}, "mean_difference": -0.41, "mean_absolute_difference_as_percent_of_the_mean_size": 12.0, "mean_absolute_difference_in_changes_between_members_as_percent_of_their_mean_size": 13.2}, "rev-vdW-DF2 against r²SCAN+rVV10": {"on_each_member's_sign": {"agree": 2, "disagree": 0}, "on_each_pair's_order": {"agree": 1, "disagree": 0}, "mean_difference": -0.615, "mean_absolute_difference_as_percent_of_the_mean_size": 17.9, "mean_absolute_difference_in_changes_between_members_as_percent_of_their_mean_size": 9.2}, "ωB97M-V against r²SCAN+rVV10": {"on_each_member's_sign": {"agree": 2, "disagree": 0}, "on_each_pair's_order": {"agree": 1, "disagree": 0}, "mean_difference": -0.175, "mean_absolute_difference_as_percent_of_the_mean_size": 5.1, "mean_absolute_difference_in_changes_between_members_as_percent_of_their_mean_size": 1.3}, "RPBE against r²SCAN+rVV10": {"on_each_member's_sign": {"agree": 2, "disagree": 0}, "on_each_pair's_order": {"agree": 1, "disagree": 0}, "mean_difference": -2.01, "mean_absolute_difference_as_percent_of_the_mean_size": 58.7, "mean_absolute_difference_in_changes_between_members_as_percent_of_their_mean_size": 51.3}}}, {"quantity": "the energy of the whole removal from this site, in eV", "methods_and_checks": ["A model of a step in thermal atomic layer etching. Materials and reagents are varied systematically, so this pair needn't be a known or workable etch. Each value is the energy of its equation's right side less the left, so a large positive one is a very unfavourable step. What isn't in square brackets is a gas. Each gas is the one written molecule, though some would condense or form dimers, as those of Al and Ga do strongly. Plane-wave PAW DFT, with no zero-point terms. Learned potentials proposed the structures, r²SCAN+rVV10 converged them, and any other method is a single point on those. RPBE has no dispersion term, so can put a state that dispersion binds, as it does a large adsorbed molecule, far too high. This sort of step hasn't been checked against measurements on surfaces. With two or more ligands on the atom, one search alone can miss a far lower form. "], "members": [{"member": "1", "note": "[surface] + NH₃ → [vacancy] + GaF₃(NH₃).", "r²SCAN+rVV10": 1.27, "HSE06-D3(BJ)": 0.83, "rev-vdW-DF2": 0.61, "RPBE": -0.36, "ωB97M-V": 1.14}, {"member": "2", "note": "[surface] + 2 NH₃ → [vacancy] + GaF₃(NH₃)₂.", "r²SCAN+rVV10": 0.25, "HSE06-D3(BJ)": -0.09, "rev-vdW-DF2": -0.26, "RPBE": -0.98, "ωB97M-V": 0.19}], "agreement": {"margin": 0.03, "all methods but RPBE": {"on_each_member's_sign": {"agree": 1, "disagree": 1}, "on_each_pair's_order": {"agree": 1, "disagree": 0}}, "all methods": {"on_each_member's_sign": {"agree": 0, "disagree": 2}, "on_each_pair's_order": {"agree": 1, "disagree": 0}}, "HSE06-D3(BJ) against r²SCAN+rVV10": {"on_each_member's_sign": {"agree": 1, "disagree": 1}, "on_each_pair's_order": {"agree": 1, "disagree": 0}, "mean_difference": -0.39, "mean_absolute_difference_as_percent_of_the_mean_size": 51.3, "mean_absolute_difference_in_changes_between_members_as_percent_of_their_mean_size": 9.8}, "rev-vdW-DF2 against r²SCAN+rVV10": {"on_each_member's_sign": {"agree": 1, "disagree": 1}, "on_each_pair's_order": {"agree": 1, "disagree": 0}, "mean_difference": -0.585, "mean_absolute_difference_as_percent_of_the_mean_size": 77.0, "mean_absolute_difference_in_changes_between_members_as_percent_of_their_mean_size": 14.7}, "ωB97M-V against r²SCAN+rVV10": {"on_each_member's_sign": {"agree": 2, "disagree": 0}, "on_each_pair's_order": {"agree": 1, "disagree": 0}, "mean_difference": -0.095, "mean_absolute_difference_as_percent_of_the_mean_size": 12.5, "mean_absolute_difference_in_changes_between_members_as_percent_of_their_mean_size": 6.9}, "RPBE against r²SCAN+rVV10": {"on_each_member's_sign": {"agree": 0, "disagree": 2}, "on_each_pair's_order": {"agree": 1, "disagree": 0}, "mean_difference": -1.43, "mean_absolute_difference_as_percent_of_the_mean_size": 188.2, "mean_absolute_difference_in_changes_between_members_as_percent_of_their_mean_size": 39.2}}}, {"quantity": "the energy of the whole removal from the bulk crystal, in eV", "methods_and_checks": ["A model of a step in thermal atomic layer etching. Materials and reagents are varied systematically, so this pair needn't be a known or workable etch. Each value is the energy of its equation's right side less the left, so a large positive one is a very unfavourable step. What isn't in square brackets is a gas. Each gas is the one written molecule, though some would condense or form dimers, as those of Al and Ga do strongly. Plane-wave PAW DFT, with no zero-point terms. Learned potentials proposed the structures, r²SCAN+rVV10 converged them, and any other method is a single point on those. RPBE has no dispersion term, so can put a state that dispersion binds, as it does a large adsorbed molecule, far too high. This sort of step hasn't been checked against measurements on surfaces. With two or more ligands on the atom, one search alone can miss a far lower form. "], "members": [{"member": "1", "note": "[Ga's share of the crystal] + NH₃ → GaF₃(NH₃).", "r²SCAN+rVV10": 1.19, "HSE06-D3(BJ)": 0.87, "rev-vdW-DF2": 0.67, "RPBE": -0.16, "ωB97M-V": 1.09}, {"member": "2", "note": "[Ga's share of the crystal] + 2 NH₃ → GaF₃(NH₃)₂.", "r²SCAN+rVV10": 0.18, "HSE06-D3(BJ)": -0.04, "rev-vdW-DF2": -0.2, "RPBE": -0.79, "ωB97M-V": 0.14}], "agreement": {"margin": 0.03, "all methods but RPBE": {"on_each_member's_sign": {"agree": 1, "disagree": 1}, "on_each_pair's_order": {"agree": 1, "disagree": 0}}, "all methods": {"on_each_member's_sign": {"agree": 0, "disagree": 2}, "on_each_pair's_order": {"agree": 1, "disagree": 0}}, "HSE06-D3(BJ) against r²SCAN+rVV10": {"on_each_member's_sign": {"agree": 1, "disagree": 1}, "on_each_pair's_order": {"agree": 1, "disagree": 0}, "mean_difference": -0.27, "mean_absolute_difference_as_percent_of_the_mean_size": 39.4, "mean_absolute_difference_in_changes_between_members_as_percent_of_their_mean_size": 9.9}, "rev-vdW-DF2 against r²SCAN+rVV10": {"on_each_member's_sign": {"agree": 1, "disagree": 1}, "on_each_pair's_order": {"agree": 1, "disagree": 0}, "mean_difference": -0.45, "mean_absolute_difference_as_percent_of_the_mean_size": 65.7, "mean_absolute_difference_in_changes_between_members_as_percent_of_their_mean_size": 13.9}, "ωB97M-V against r²SCAN+rVV10": {"on_each_member's_sign": {"agree": 2, "disagree": 0}, "on_each_pair's_order": {"agree": 1, "disagree": 0}, "mean_difference": -0.07, "mean_absolute_difference_as_percent_of_the_mean_size": 10.2, "mean_absolute_difference_in_changes_between_members_as_percent_of_their_mean_size": 5.9}, "RPBE against r²SCAN+rVV10": {"on_each_member's_sign": {"agree": 0, "disagree": 2}, "on_each_pair's_order": {"agree": 1, "disagree": 0}, "mean_difference": -1.16, "mean_absolute_difference_as_percent_of_the_mean_size": 169.3, "mean_absolute_difference_in_changes_between_members_as_percent_of_their_mean_size": 37.6}}}]}